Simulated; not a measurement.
{"material": "amorphous Ge₃₃As₆Te₆₁", "family": "chalcogenide glasses", "design": {"Ge": 33, "As": 6, "Sb": 0, "Si": 0, "Ga": 0, "chalcogens": {"Te": 100}}, "nominal_atomic_percent": {"Ge": 33, "As": 6, "Te": 61.0}, "method": "One small cell of this glass, which a learned potential quenched from the melt. r²SCAN-D3 in the DFT code relaxed the atoms without spin, in a cell whose volume the potential had set, and HSE06 was run on the result. A gap lies between a cell's highest filled and lowest empty levels at Γ. The gap without tail states leaves about four orbitals per hundred atoms out of each band. The formation energy is from the elements' crystals, with no correction. The quench is many orders of magnitude faster than any real melt's, and the glass has no hydrogen or pores, so a deposited film may be denser or lighter. This composition may crystallise or unmix when it is really melted. In tests r²SCAN-D3 lowered the potential's resting cells by 20 to 75 meV/atom, so the potential's structures are approximate.", "check_against_measurements": "None of these values has been checked against measurements.", "atoms_in_the_cell": {"As": 4, "Ge": 27, "Te": 49}, "shows_crystalline_order": false, "formation_energy_ev_per_atom": 0.059, "r2scan_gap_ev": 0.566, "r2scan_gap_without_tail_states_ev": 0.899, "hse06_gap_ev": 0.832, "hse06_gap_without_tail_states_ev": 1.19, "relaxation": {"converged": true, "steps": 13, "energy_change_ev": -2.685, "largest_force_left_ev_per_angstrom": 0.047}, "structure_from_the_learned_potential": {"cubic_cell_side_angstrom": 13.862, "positions_angstrom": {"As": [[4.333, 0.523, 8.648], [9.949, 9.141, 1.827], [6.413, 4.085, 5.444], [10.543, 8.825, 11.664]], "Ge": [[1.692, 1.606, 11.488], [9.434, 10.092, 13.458], [4.576, 2.429, 5.031], [11.348, 0.596, 3.965], [8.665, 3.632, 11.109], [8.551, 2.848, 5.637], [2.699, 10.086, 12.644], [9.732, 10.342, 9.703], [1.108, 1.002, 2.796], [2.613, 13.849, 13.133], [4.434, 1.005, 0.567], [5.921, 10.839, 0.924], [2.444, 10.005, 6.041], [9.719, 0.287, 11.871], [8.503, 12.17, 3.722], [7.619, 1.975, 9.549], [11.384, 6.67, 7.426], [12.995, 8.398, 11.598], [11.547, 11.044, 5.942], [3.334, 6.011, 5.813], [5.995, 8.911, 6.591], [6.925, 7.307, 13.821], [8.809, 6.302, 3.92], [12.787, 6.798, 1.271], [1.63, 7.553, 3.188], [8.455, 8.713, 5.59], [9.435, 6.819, 10.684]], "Te": [[1.739, 0.978, 8.955], [10.428, 4.662, 5.292], [8.922, 7.99, 8.363], [8.779, 11.399, 6.344], [4.251, 6.801, 13.783], [10.527, 12.441, 13.678], [5.694, 10.73, 8.49], [0.931, 12.927, 1.03], [9.295, 1.388, 7.64], [11.205, 11.937, 3.14], [12.216, 10.846, 8.723], [10.11, 6.478, 1.392], [0.993, 5.486, 9.407], [6.952, 9.861, 12.504], [0.224, 5.31, 2.924], [8.829, 1.269, 3.565], [4.604, 9.982, 4.627], [13.54, 9.168, 1.99], [13.53, 8.122, 9.03], [4.952, 6.755, 7.696], [11.367, 8.391, 5.223], [13.099, 2.13, 12.168], [1.195, 7.648, 5.895], [7.468, 9.448, 2.745], [12.683, 2.218, 2.424], [3.499, 7.946, 11.39], [0.705, 11.382, 4.654], [7.518, 13.453, 10.656], [3.01, 3.825, 11.883], [5.375, 2.949, 8.643], [13.388, 4.537, 7.333], [7.123, 5.838, 11.433], [2.451, 3.548, 6.113], [9.233, 2.431, 13.32], [13.743, 6.223, 12.787], [0.179, 10.674, 12.264], [5.408, 2.768, 12.774], [10.82, 4.722, 10.078], [11.828, 0.604, 10.284], [2.93, 10.685, 8.497], [4.927, 0.067, 6.063], [12.27, 0.629, 6.394], [3.395, 2.46, 2.536], [3.425, 10.137, 1.314], [6.956, 4.599, 2.932], [4.162, 6.379, 3.376], [3.946, 12.179, 11.684], [6.462, 13.37, 1.24], [1.194, 0.199, 5.403]]}}, "structure_relaxed_by_dft": {"cubic_cell_side_angstrom": 13.862, "positions_angstrom": {"As": [[4.409, 0.546, 8.345], [10.484, 9.021, 1.983], [6.445, 4.344, 4.893], [10.679, 8.931, 11.644]], "Ge": [[1.706, 1.46, 11.528], [9.683, 9.971, 13.649], [4.543, 2.711, 4.728], [11.277, 0.567, 3.965], [8.682, 3.586, 11.161], [8.456, 2.966, 5.437], [2.934, 10.01, 12.757], [9.779, 10.626, 9.93], [1.363, 1.029, 2.964], [2.638, 13.798, 13.298], [4.484, 1.072, 0.6], [5.998, 10.758, 1.159], [2.342, 9.925, 6.232], [9.692, 0.19, 11.748], [8.338, 12.163, 3.862], [7.386, 2.164, 9.482], [11.037, 6.379, 7.146], [13.137, 8.445, 11.472], [11.548, 11.113, 6.111], [3.421, 6.221, 6.045], [6.063, 9.024, 6.95], [6.986, 6.901, 0.368], [8.854, 6.24, 3.461], [13.039, 6.765, 1.05], [1.99, 7.576, 3.012], [8.535, 8.865, 5.779], [9.606, 6.869, 10.609]], "Te": [[1.789, 0.661, 9.002], [10.474, 4.602, 4.966], [8.67, 8.397, 8.676], [8.725, 11.462, 6.505], [4.327, 6.477, 0.118], [10.466, 12.472, 13.756], [5.25, 10.882, 8.72], [0.734, 13.098, 1.006], [8.786, 1.339, 7.412], [11.021, 11.888, 3.175], [12.205, 10.97, 8.884], [10.351, 6.442, 1.098], [0.844, 5.512, 9.14], [7.128, 9.538, 12.859], [0.52, 5.306, 2.659], [8.828, 1.342, 3.393], [4.583, 10.155, 4.985], [13.162, 9.294, 1.615], [13.372, 8.158, 8.891], [4.976, 6.807, 8.014], [11.444, 8.384, 5.289], [13.063, 1.991, 12.286], [1.192, 7.595, 5.72], [7.52, 9.503, 2.963], [12.827, 2.262, 2.807], [3.832, 7.829, 11.596], [0.606, 11.169, 4.684], [7.468, 13.586, 10.462], [2.876, 3.708, 12.12], [5.132, 3.125, 8.41], [13.151, 4.631, 7.042], [7.329, 5.846, 11.58], [2.607, 3.721, 6.218], [9.19, 2.245, 13.334], [13.691, 6.121, 12.463], [0.501, 10.665, 12.042], [5.327, 2.471, 12.377], [10.746, 4.573, 9.946], [11.556, 1.226, 10.105], [2.594, 10.176, 8.836], [4.583, 0.201, 5.681], [11.982, 0.35, 6.51], [3.713, 3.037, 2.209], [3.467, 10.08, 1.482], [7.244, 4.336, 2.385], [4.41, 6.515, 3.679], [4.112, 12.169, 11.875], [6.387, 13.364, 1.512], [0.777, 13.777, 5.561]]}}, "run_times": ["a learned potential's quench at 0.5 K/ps in LAMMPS, 4 melts to a run, 4 runs (400 atoms): 5,600 to 6,013 s each on 4 vCPUs (AMD EPYC).", "a learned potential's quench of 6 small cells in LAMMPS (78 atoms): 194 s on 4 vCPUs (AMD EPYC).", "r²SCAN-D3 relaxation, 6 runs (78 to 81 atoms): 100 to 333 s each on 16 vCPUs (AMD EPYC, Intel Xeon).", "r²SCAN-D3 single point, 6 runs (78 to 81 atoms): 9 to 23 s each on 16 vCPUs (AMD EPYC, Intel Xeon).", "HSE06 single point, 6 runs (78 to 81 atoms): 28 to 55 s each on 16 vCPUs (AMD EPYC, Intel Xeon)."]}